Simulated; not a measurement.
{"series": "The cleavage of wurtzite crystals on (1 0 -1 0), with Ni between sites, 1 in 4 cells", "what_changes": "the crystal", "about": "These values are gathered from the members' own records, and the series may have further members that aren't given here. A pair of members is compared in the methods that have both. The methods disagree on it if two put it in opposite orders, each by more than any stated margin, and it's otherwise too close to tell if one is within that margin. Signs are counted likewise. A percentage is null where the mean size is within the margin. Agreement between methods doesn't show that they're right.", "quantities": [{"quantity": "the change in the relaxed work of separation, in eV for each guest", "methods_and_checks": ["The work of separation is the energy to part the crystal at a cut, per unit area, and so is the sum of the two new faces' energies. The rigid one moves the two sides apart with no atom relaxed, and the traction is its slope with the opening. The relaxed work's change for each guest is the guest's energy on the new face less that in the crystal, which is the segregation energy in Rice and Wang's theory of embrittlement. A negative one weakens the crystal. The number of guests is fixed, as in a fast fracture, and every cell is neutral. r²SCAN relaxed a member in VASP 6.6.1 (a patched build), and any other functional is a single point on its structures, strained to its own lattice but for HSE06 and r²SCAN+rVV10. Values of this sort haven't been checked against measurements."], "members": [{"member": "AlN", "note": "From either of two starts, a single point for PBEsol's value kept under half the moments of the state that it repeats, so it may be another magnetic state's. The clean slab's relaxation reaches its held middle, whose bonds changed by up to 1.4% and whose forces reach 0.5 eV/Å. So a thicker slab may give a lower work. The rigid cut was tried with the guest on either half, and that of the lower work is given.", "r2SCAN": -3.2, "PBEsol": -2.59, "r2SCAN+rVV10": -3.12, "HSE06": -3.37}, {"member": "GaN", "r2SCAN": -2.58, "PBEsol": -2.03, "r2SCAN+rVV10": -2.47, "HSE06": -3.02}], "agreement": {"margin": 0.03, "all methods": {"on_each_member's_sign": {"agree": 2, "disagree": 0}, "on_each_pair's_order": {"agree": 1, "disagree": 0}}, "PBEsol against r2SCAN": {"on_each_member's_sign": {"agree": 2, "disagree": 0}, "on_each_pair's_order": {"agree": 1, "disagree": 0}, "mean_difference": 0.58, "mean_absolute_difference_as_percent_of_the_mean_size": 20.1, "mean_absolute_difference_in_changes_between_members_as_percent_of_their_mean_size": 9.7}, "r2SCAN+rVV10 against r2SCAN": {"on_each_member's_sign": {"agree": 2, "disagree": 0}, "on_each_pair's_order": {"agree": 1, "disagree": 0}, "mean_difference": 0.095, "mean_absolute_difference_as_percent_of_the_mean_size": 3.3, "mean_absolute_difference_in_changes_between_members_as_percent_of_their_mean_size": 4.8}, "HSE06 against r2SCAN": {"on_each_member's_sign": {"agree": 2, "disagree": 0}, "on_each_pair's_order": {"agree": 1, "disagree": 0}, "mean_difference": -0.305, "mean_absolute_difference_as_percent_of_the_mean_size": 10.6, "mean_absolute_difference_in_changes_between_members_as_percent_of_their_mean_size": 43.5}}}, {"quantity": "the change in the peak of the rigid traction, in per cent", "methods_and_checks": ["The work of separation is the energy to part the crystal at a cut, per unit area, and so is the sum of the two new faces' energies. The rigid one moves the two sides apart with no atom relaxed, and the traction is its slope with the opening. The relaxed work's change for each guest is the guest's energy on the new face less that in the crystal, which is the segregation energy in Rice and Wang's theory of embrittlement. A negative one weakens the crystal. The number of guests is fixed, as in a fast fracture, and every cell is neutral. r²SCAN relaxed a member in VASP 6.6.1 (a patched build), and any other functional is a single point on its structures, strained to its own lattice but for HSE06 and r²SCAN+rVV10. Values of this sort haven't been checked against measurements."], "members": [{"member": "AlN", "note": "From either of two starts, a single point for PBEsol's value kept under half the moments of the state that it repeats, so it may be another magnetic state's. The clean slab's relaxation reaches its held middle, whose bonds changed by up to 1.4% and whose forces reach 0.5 eV/Å. So a thicker slab may give a lower work. The rigid cut was tried with the guest on either half, and that of the lower work is given.", "r2SCAN": -14.8, "PBEsol": -13.9, "r2SCAN+rVV10": -14.4}, {"member": "GaN", "r2SCAN": -11.9, "PBEsol": -10.9, "r2SCAN+rVV10": -11.2}], "agreement": {"margin": 1.0, "all methods": {"on_each_member's_sign": {"agree": 2, "disagree": 0}, "on_each_pair's_order": {"agree": 1, "disagree": 0}}, "PBEsol against r2SCAN": {"on_each_member's_sign": {"agree": 2, "disagree": 0}, "on_each_pair's_order": {"agree": 1, "disagree": 0}, "mean_difference": 0.95, "mean_absolute_difference_as_percent_of_the_mean_size": 7.1, "mean_absolute_difference_in_changes_between_members_as_percent_of_their_mean_size": 3.4}, "r2SCAN+rVV10 against r2SCAN": {"on_each_member's_sign": {"agree": 2, "disagree": 0}, "on_each_pair's_order": {"agree": 1, "disagree": 0}, "mean_difference": 0.55, "mean_absolute_difference_as_percent_of_the_mean_size": 4.1, "mean_absolute_difference_in_changes_between_members_as_percent_of_their_mean_size": 10.3}}}]}